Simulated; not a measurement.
{"series": "Pairs of Cl on a site of O with a defect on a site of O in α-Al2O3, at the charge 0", "what_changes": "the partner", "about": "These values are gathered from the members' own records, and the series may have further members that aren't given here. A pair of members is compared in the methods that have both. The methods disagree on it if two put it in opposite orders, each by more than any stated margin, and it's otherwise too close to tell if one is within that margin. Signs are counted likewise. A percentage is null where the mean size is within the margin. Agreement between methods doesn't show that they're right.", "quantities": [{"quantity": "the relaxation volume, in Å³", "methods_and_checks": ["Plane-wave PAW DFT, from supercells' stresses, with each method on its own lattice. Against measurements, and as a share of their mean size, HSE06 missed the volumes of 12 dopants in Si, Ge, GaAs and diamond by 20% on average, the pressure shifts of 16 levels in Si, Ge, GaAs and InP by 19%, and the traceless dipoles of 6 defects in Si and diamond by 26%, with every clear sign right. Most of those levels' shifts are largely the band's own. No other host was checked, and so no oxide or nitride."], "members": [{"member": "C on a site of O", "HSE06": 17.5, "DD-r²SCAN": 17.3, "r²SCAN": 17.7}, {"member": "Cl on a site of O", "HSE06": 31.9, "DD-r²SCAN": 31.4, "r²SCAN": 32.2}, {"member": "F on a site of O", "HSE06": 18.6, "DD-r²SCAN": 18.2, "r²SCAN": 18.8}, {"member": "N on a site of O", "HSE06": 13.8, "DD-r²SCAN": 13.8, "r²SCAN": 14.0}, {"member": "a vacancy of O", "HSE06": 13.9, "DD-r²SCAN": 13.6, "r²SCAN": 13.9}], "agreement": {"margin": 0.7, "all methods": {"on_each_member's_sign": {"agree": 5, "disagree": 0}, "on_each_pair's_order": {"agree": 9, "disagree": 0, "too_close_to_tell": 1}}, "DD-r²SCAN against HSE06": {"on_each_member's_sign": {"agree": 5, "disagree": 0}, "on_each_pair's_order": {"agree": 9, "disagree": 0, "too_close_to_tell": 1}, "mean_difference": -0.28, "mean_absolute_difference_as_percent_of_the_mean_size": 1.5, "mean_absolute_difference_in_changes_between_members_as_percent_of_their_mean_size": 2.9}, "r²SCAN against HSE06": {"on_each_member's_sign": {"agree": 5, "disagree": 0}, "on_each_pair's_order": {"agree": 9, "disagree": 0, "too_close_to_tell": 1}, "mean_difference": 0.18, "mean_absolute_difference_as_percent_of_the_mean_size": 0.9, "mean_absolute_difference_in_changes_between_members_as_percent_of_their_mean_size": 1.5}}}]}